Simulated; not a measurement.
{"film": "amorphous In–Ga–Zn oxide (In:Ga:Zn = 5:1:6)", "defect": "an added N₂ molecule", "series": "N₂ molecules in amorphous In–Ga–Zn oxide (In:Ga:Zn = 5:1:6), from site to site", "method": "Plane-wave PAW DFT in our DFT code, at the one k-point (¼, ¼, ¼) and at the film's own fixed lattice. r²SCAN found the structures, with the middle of a smooth cutoff at 330 eV in the searches and then at 540 eV. HSE06, DD-PBE0 and HISS are single points at those structures, at 510 eV. DD-PBE0 has 1/ε∞ = 0.256 of exact exchange, by the film's calculated ε∞, and HISS is a double range-separated hybrid. An even number of electrons was relaxed without spin, and then tested for a lower magnetic state in r²SCAN, but not in the hybrids. \"HSE06, relaxed\" is no single point, but has each structure converged again in HSE06. At each charge DFT relaxed starting structures about the site. Where a first round of those gave a form of the wanted sort, with an even number of electrons, a learned potential proposed more. The lowest form of that sort was taken, which needn't be the lowest in the cell. Where hops were searched, it then settled, step by step, into any lower minimum that it reaches with its charge kept, either over less than 0.2 eV or, if that minimum is no hop away, by a way no higher than its lowest hop. The film wasn't annealed about it. Only whole, neutral N₂ was searched. The first starts lay within about 3.5 Å of the chosen O, and were followed wherever they relaxed to. No dispersion correction was added, which would lower a molecule's energy in the film. Its turning and rattling are treated as harmonic vibrations, which is crude in a wide void. A formation energy counts from the free molecule at rest. The edges are from a 2×2×2 mesh through Γ. Electrons that spread over more than a quarter of the atoms are the band's, and give no value. Atoms' charges and spins, lengths and harmonic wavenumbers are r²SCAN's, the last with all but the defect's own atoms held. A free energy adds the ideal gases, those atoms' modes and an O₂'s spin states, less the chosen O's three modes for each O of the film that those atoms include or replace, and no other change in the film's vibrations or edges. To see whether the glass itself had relaxed, each of r²SCAN's forms was undone and relaxed, which can miss a gain. A form one hop away wasn't, and may include one. It's the end of a hop that was recorded, and others may end lower. In, Ga and Zn count as bonded to O, F or N within 2.65, 2.35 and 2.5 Å, and to Cl within 0.35 more. Two anions are bonded within 2.1 Å, or 2.3 with Cl. A metal's count of O leaves out an added O₂. Its bond to O is broken or made if it passes that length by 0.15 Å on both sides. Coordinates are in Å from the middle of the defect's anions, or from the O that has most of a lone hole, as are a form's distances to the chosen site and to other forms. The film's change leaves out any atom that is added or taken out, with its bonds.", "film's_making": "The film is modelled by 7 cubic, periodic and stoichiometric cells of 162 atoms, with no surface and no hydrogen of their own. A learned potential cooled each from a melt, at 10 K/ps from 1,900 to 700 K, at no pressure. 1 more of this film's cells was dropped for beginning to crystallise. r²SCAN relaxed the cells to zero pressure, though a cube keeps a shear stress of about 1 GPa, and aged them: it put a vacancy (neutral, and +2) or a proton at each O, or a hydride beside each metal atom, relaxed, undid that and relaxed again, and kept any form that was over 0.04 eV lower with no O–O or metal–metal bond. A wider search can still find lower ones. A sputtered or ALD film isn't made so, and its structure may differ.", "known_errors": "At 30 sites of ten such defects in three compositions, r²SCAN's search was repeated with up to twice the starts and other random shakes. Of their 55 forms, 51 kept their energy within 0.05 eV. The other four differed by 0.3 to 0.5 eV (20 to 35% of r²SCAN's mean gap), two each way, so a search can miss a lower form. In cells four times as large, relaxed again in r²SCAN at the lower cutoff and with no new search, 55 formation energies moved by 0.13 eV, and 39 levels by 0.12 (root mean squares; both about 9% of that gap). Those of charged added O, of two holes and of two trapped electrons moved by up to 0.5. At the same structures, 16 r²SCAN levels differed in VASP by 0.04 eV, and 47 formation energies by 0.08 (root mean squares; 3 and 6% of that gap).", "lab_check": "No energy or level of this defect in an amorphous film was compared with a measurement, so those and their trends with composition are unchecked.", "cell": {"atoms": "In30 Ga6 Zn36 O90", "side_Å": 12.78, "film's_density_g/cm³": 6.14}, "site": "cell 5, site 151, an O that was chosen beside its cell's widest void", "cell's_gap_eV": {"r²SCAN": 1.11, "HSE06": 2.16, "DD-PBE0": 2.91, "HISS": 3.03, "HSE06, relaxed": 2.22}, "charges": [{"charge": "0", "starting_structures": "27", "it_is": "an N₂ molecule", "bonds": ["N–N at 1.096 Å"], "its_anions": [{"atom": "N", "its_metals_(and_how_many_O_each_has)": "Zn at 2.49 Å (3 O)", "Bader_charge_e": -0.1}, {"atom": "N", "its_metals_(and_how_many_O_each_has)": "none", "Bader_charge_e": 0.02}], "from_the_chosen_site_Å": 2.25, "film's_change": {"furthest_move": "O by 0.62 Å", "move_over_0.5_Å": "1 O", "bonds_broken": "1 Zn–O", "bonds_made": "1 Ga–O"}, "atoms_within_3.5_Å_xyz": "N -0.45 -0.30 0.08; N 0.45 0.30 -0.08; O 1.69 -2.03 0.34; Zn -2.17 1.47 -0.75; O -0.67 2.52 -1.25; O -0.99 0.62 2.69; Zn -2.36 -1.57 -0.88; Zn 2.95 -0.57 0.50; O -2.40 -0.07 -2.07; O 1.06 0.22 -2.99; Zn 0.76 -2.97 -1.08; In 0.96 1.32 2.92; O 2.67 0.65 1.96; O -3.21 0.98 0.81; Ga 1.13 -2.65 1.95", "its_own_atoms'_wavenumbers_cm⁻¹": [2362, 228, 221, 171, 135, 84], "formation_energy_eV": {"r²SCAN": 0.49, "HSE06": 0.91, "DD-PBE0": 0.89, "HISS": 0.84, "HSE06, relaxed": 0.91}, "to_add_for_a_free_energy_eV": {"against": "1 bar of N₂", "100 °C": 0.57}}], "repeats": [{"method": "r²SCAN in VASP 6.6.1, with its usual PAW potentials (In_d, Ga_d, Zn, O and N), at 600 eV and at the same k-point and structures. Where a filled level lies within 0.5 eV of the conduction edge, the lower of a singlet and a triplet is taken. A charged cell's PBEsol start warns of BRMIX, as it begins from neutral atoms. The gases, the alignment, the gap and the edge are VASP's own, the last two from a run at Γ alone.", "cell's_gap_eV": 1.09, "formation_energy_by_charge_eV": {"0": 0.46}}], "notes": ["At charge 0, this is the form into which it settled while its hops were searched, 0.02 eV under the first search's lowest in r²SCAN."], "note_on_the_runs": "A run of rough relaxations has up to four, with the time of all and the steps of the longest.", "run_times": ["rough r²SCAN relaxations of a search, in our DFT code, 9 runs (162 to 164 atoms): 79 to 949 s each on 4 vCPUs (AMD EPYC, Intel Xeon).", "relaxations with a learned potential, and not DFT (164 atoms): 9 s on one shared H100.", "r²SCAN relaxation and single point, in our DFT code, 3 runs (162 to 164 atoms): 383 to 507 s each on 8 vCPUs (AMD EPYC 9755, Intel Xeon).", "single points in HSE06, DD-PBE0, HISS, with the search for lower states, in our DFT code, 2 runs (164 atoms): 39 s each on one H100.", "HSE06 relaxation and single point, in our DFT code, 2 runs (164 atoms): 22 to 23 s each on one H100.", "r²SCAN force constants by finite differences, in our DFT code, 3 runs (162 to 164 atoms): 307 to 618 s each on 8 vCPUs (AMD EPYC 9755).", "the molecule N₂ in each method, with its modes, in our DFT code (2 atoms): 102 s on 8 vCPUs (AMD EPYC).", "rough r²SCAN relaxations of a search, in our DFT code (162 atoms): 46 s on 8 vCPUs (AMD EPYC).", "r²SCAN relaxation and single point, in our DFT code (162 atoms): 17 s on one H200.", "single points in HSE06, DD-PBE0, HISS, with the search for lower states, in our DFT code (162 atoms): 48 s on one H200.", "HSE06 relaxation and single point, in our DFT code (162 atoms): 26 s on one H200.", "single points in r²SCAN, HSE06, DD-PBE0, HISS, with the search for lower states, in our DFT code (162 atoms): 128 s on one H200.", "single points in HSE06, with the search for lower states, in our DFT code (162 atoms): 34 s on one H200."]}